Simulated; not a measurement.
{"series": "Thermal ALD from PtF6 and Si2H6", "what_changes": "the film or its face", "about": "These values are gathered from the members' own records, and the series may have further members that aren't given here. A pair of members is compared in the methods that have both. The methods disagree on it if two put it in opposite orders, each by more than any stated margin, and it's otherwise too close to tell if one is within that margin. Signs are counted likewise. A percentage is null where the mean size is within the margin. Agreement between methods doesn't show that they're right.", "quantities": [{"quantity": "the lowest temperature at which the film grows, limited or not, in K", "methods_and_checks": ["Our own mean-field simulations of thermal ALD on one face of the film, every 25 °C from 50 to 650 °C, with rate constants from plane-wave DFT: rev-vdW-DF2's structures and vibrations, and each functional's single points. Doses are 10 Pa of the precursor for 2 s and 100 Pa of each co-reactant for 10 s. optB88-vdW is close kin to rev-vdW-DF2, and RPBE has no dispersion, which can give a molecule a false barrier to landing. The model has only the film's own surface and buries free carbon only where a quantity says so, so it can miss the decomposition that ends a real window. It assumes that by-products never return, so that an uphill cycle can run, that a dose of Si or B limits itself, and that just one layer of a compound film can react in a cycle, and mixes freely. It also assumes that H and a co-reactant's own species don't crowd the precursor's, though in DFT's layers they do. Many windows rest on that, so a note gives rev-vdW-DF2's value with shared crowding where it differs. Each cycle has its own list of steps, whose choice can change a carbon-bearing precursor's growth hundreds of times, and decide whether there is any. A full layer can jam, since a step's products need their whole size in it, which can give a false lack of growth. Growth can be very sensitive to those sizes: making one residue 7% smaller cut one cycle's a hundredfold, and giving fragments that differ only in H their own sizes, in place of one, moved some onsets by over 200 K, in several functionals alike. Growth counts as the film's where it's near its composition, the precursor doesn't go on depositing with its residues, and no one foreign solid stays favoured, with over one atom a nm² of its foreign elements on the face, through all the doses (in unlimited growth, the precursor's) of the last cycle, or of most of the last ones where they swing. One usually is after some dose, so a real film may be impure. Growth doesn't count as self-limited where a longer dose of the precursor, or of a co-reactant with Al or Zn, was found to raise the deposit steeply, to several layers. All four functionals put every checked deposition from a halide, a carbonyl or RuO4 too far uphill, by about half of its enthalpy's mean size, so a lack of growth, or etching, may be false even where they agree. This model missed our pass mark against published processes (70% of each outcome right, and temperatures within 50 K, better than guessing their median and 75% in order). So did an earlier version, whose cases guided its changes. It ran at its own doses, on flat faces, and is fitted to no case, but wasn't built blind to any. Growth counted, self-limited or not, at any temperature that the paper tried, unless one foreign solid stayed favoured. The figures are rev-vdW-DF2's. Its new cases are too few for a pass. Of 6 processes that grew the metal, it grew it in 3, but all of those are just old cases with one more dose. In 6 that grew an oxide or a nitride, it grew no metal, but nothing else either. For 7 precursors, its temperatures of decomposition were a mean 219 K from the published ones (42% of the absolute temperature; +162 K with its sign), or 120 K (23%; +40 K) if their carbon can become graphite, against 85 K for guessing their median. Many of the published ones are only upper bounds, and one is disputed. On the old cases, which are no test of the changes, it grew the metal in 19 of the 24 that did (RPBE in 4, and rev-vdW-DF2 in 2 if every adsorbate crowds every other), and wrongly in 3 of the 11 that didn't. It was off by 78 K (16%; +58 K) in 18 lowest reported temperatures of growth, against 47 K for guessing, and by 267 K (50%; +255 K) in 8 of decomposition, or 126 K (24%; +37 K) with graphite, against 86 K. Temperatures outside 50 to 650 °C count as those ends, and without graphite 9 of the 15 precursors didn't decompose below 650 °C. Most of the processes that grew the metal burn the ligands of Ru, Rh or Ir, and none confirms the model's growth from a chloride, or of a silicide or an aluminide. The model also missed our pass mark on published processes for Co, Cu, Ni, Pt, W and four nitrides, with no silicide or aluminide among them. They were listed beforehand, but the model was then changed after runs on closely related cycles, and a few weren't calculated. In rev-vdW-DF2 it grew the metal in 13 of 15 that did (7 if every adsorbate crowds every other, and 4 in RPBE), though two of those were only a Cu precursor's own decomposition. The count stayed at 13 until more of nitrogen's steps were added, which made it 14, but that came after these results had been seen, so the gain is no test. It grew the metal in just 2 of 12 more that had been set aside as poorer tests. It grew a conducting nitride in 2 of 10 that did, and only from 450 °C. Of 28 that gave an oxide, another nitride or nothing, it wrongly grew the conductor in 11 (4 with that crowding), and nothing in 14. With O₂ or O₃ as the only co-reactant, all 12 processes of Co, Cu, Ni and W really gave oxides, but it gave the metal in 7. It was off by a mean 122 K (23% of the absolute temperature; +89 K with its sign) in 11 lowest reported temperatures of growth, most of all on the nitrides, against 79 K for guessing their median. In 11 temperatures of decomposition, many only bounds and none on Cu or Ni, it was off by 264 K (51%; +264 K), or 135 K (26%; +84 K) with graphite, against 66 K. Those figures count as 650 °C the 2 that didn't grow below that, and the 7 that didn't decompose (1 with graphite)."], "members": [{"member": "Pt(111)", "note": "None up to 923 K in RPBE. With shared crowding, none. The cycles already deposit from 323 K in r²SCAN+rVV10 (solid PtSi), and only the favouring of that solid keeps this from counting. How much of it would form wasn't calculated. At 325 °C rev-vdW-DF2 favours solid PtSi after Si2H6, by 1.28 eV an atom. The model keeps such atoms on top, for another dose to remove, so a real film may be less pure, or that solid. PtF4 or PtF5 leaves as fast as its vapour pressure in the model allows at 50 to 100 °C in rev-vdW-DF2; 175 and 225 to 250 °C in r²SCAN+rVV10; 125 to 175 °C in optB88-vdW. That rate is an upper bound, and the pressure can be several powers of ten off, so any etching, onset or end of growth there is unsure. Up to 400 °C the film is etched as PtF4 in only some functionals (150 and 200 to 400 °C in RPBE), so that may be their error. At 150 °C that gas's vapour pressure is about 1e-1 Pa in rev-vdW-DF2, 1e-7 Pa in r²SCAN+rVV10, 1e-4 Pa in optB88-vdW and 1e12 Pa in RPBE. Near or below the simulated amounts of SiF* and Si*, DFT's layers rebuild the face or react, so their saturation is unsure, and a real face may go on reacting.", "rev-vdW-DF2": 373.0, "r²SCAN+rVV10": 498.0, "optB88-vdW": 423.0}, {"member": "PtSi(011)", "note": "With shared crowding, none. At 100 °C in rev-vdW-DF2; 350 °C in RPBE the deposit's ratio of Si to Pt is over an eighth off 1, so some or all of it is another silicide or the metal, though it counts as PtSi. PtF4 or PtF5 leaves as fast as its vapour pressure in the model allows at 50 to 100 °C in rev-vdW-DF2; 175 to 225 °C in r²SCAN+rVV10; 125 to 175 °C in optB88-vdW. That rate is an upper bound, and the pressure can be several powers of ten off, so any etching, onset or end of growth there is unsure. In rev-vdW-DF2 at 100 to 400 °C a dose converts or removes nearly all of the main solid in the one layer within reach, so with a deeper reach it might go on. Near or below the simulated amounts of Pt*, F* and Si*, DFT's layers rebuild the face or react, so their saturation is unsure, and a real face may go on reacting.", "rev-vdW-DF2": 373.0, "r²SCAN+rVV10": 448.0, "optB88-vdW": 423.0, "RPBE": 623.0}], "agreement": {"margin": 25.0, "all methods but RPBE": {"on_each_member's_sign": {"agree": 2, "disagree": 0}, "on_each_pair's_order": {"agree": 0, "disagree": 0, "too_close_to_tell": 1}}, "all methods": {"on_each_member's_sign": {"agree": 2, "disagree": 0}, "on_each_pair's_order": {"agree": 0, "disagree": 0, "too_close_to_tell": 1}}, "r²SCAN+rVV10 against rev-vdW-DF2": {"on_each_member's_sign": {"agree": 2, "disagree": 0}, "on_each_pair's_order": {"agree": 0, "disagree": 0, "too_close_to_tell": 1}, "mean_difference": 100.0, "mean_absolute_difference_as_percent_of_the_mean_size": 26.8, "mean_absolute_difference_in_changes_between_members_as_percent_of_their_mean_size": null}, "optB88-vdW against rev-vdW-DF2": {"on_each_member's_sign": {"agree": 2, "disagree": 0}, "on_each_pair's_order": {"agree": 0, "disagree": 0, "too_close_to_tell": 1}, "mean_difference": 50.0, "mean_absolute_difference_as_percent_of_the_mean_size": 13.4, "mean_absolute_difference_in_changes_between_members_as_percent_of_their_mean_size": null}}}, {"quantity": "the width of the film's window of self-limited growth up to 400 °C, in K (25 for each temperature in it)", "methods_and_checks": ["Our own mean-field simulations of thermal ALD on one face of the film, every 25 °C from 50 to 650 °C, with rate constants from plane-wave DFT: rev-vdW-DF2's structures and vibrations, and each functional's single points. Doses are 10 Pa of the precursor for 2 s and 100 Pa of each co-reactant for 10 s. optB88-vdW is close kin to rev-vdW-DF2, and RPBE has no dispersion, which can give a molecule a false barrier to landing. The model has only the film's own surface and buries free carbon only where a quantity says so, so it can miss the decomposition that ends a real window. It assumes that by-products never return, so that an uphill cycle can run, that a dose of Si or B limits itself, and that just one layer of a compound film can react in a cycle, and mixes freely. It also assumes that H and a co-reactant's own species don't crowd the precursor's, though in DFT's layers they do. Many windows rest on that, so a note gives rev-vdW-DF2's value with shared crowding where it differs. Each cycle has its own list of steps, whose choice can change a carbon-bearing precursor's growth hundreds of times, and decide whether there is any. A full layer can jam, since a step's products need their whole size in it, which can give a false lack of growth. Growth can be very sensitive to those sizes: making one residue 7% smaller cut one cycle's a hundredfold, and giving fragments that differ only in H their own sizes, in place of one, moved some onsets by over 200 K, in several functionals alike. Growth counts as the film's where it's near its composition, the precursor doesn't go on depositing with its residues, and no one foreign solid stays favoured, with over one atom a nm² of its foreign elements on the face, through all the doses (in unlimited growth, the precursor's) of the last cycle, or of most of the last ones where they swing. One usually is after some dose, so a real film may be impure. Growth doesn't count as self-limited where a longer dose of the precursor, or of a co-reactant with Al or Zn, was found to raise the deposit steeply, to several layers. All four functionals put every checked deposition from a halide, a carbonyl or RuO4 too far uphill, by about half of its enthalpy's mean size, so a lack of growth, or etching, may be false even where they agree. This model missed our pass mark against published processes (70% of each outcome right, and temperatures within 50 K, better than guessing their median and 75% in order). So did an earlier version, whose cases guided its changes. It ran at its own doses, on flat faces, and is fitted to no case, but wasn't built blind to any. Growth counted, self-limited or not, at any temperature that the paper tried, unless one foreign solid stayed favoured. The figures are rev-vdW-DF2's. Its new cases are too few for a pass. Of 6 processes that grew the metal, it grew it in 3, but all of those are just old cases with one more dose. In 6 that grew an oxide or a nitride, it grew no metal, but nothing else either. For 7 precursors, its temperatures of decomposition were a mean 219 K from the published ones (42% of the absolute temperature; +162 K with its sign), or 120 K (23%; +40 K) if their carbon can become graphite, against 85 K for guessing their median. Many of the published ones are only upper bounds, and one is disputed. On the old cases, which are no test of the changes, it grew the metal in 19 of the 24 that did (RPBE in 4, and rev-vdW-DF2 in 2 if every adsorbate crowds every other), and wrongly in 3 of the 11 that didn't. It was off by 78 K (16%; +58 K) in 18 lowest reported temperatures of growth, against 47 K for guessing, and by 267 K (50%; +255 K) in 8 of decomposition, or 126 K (24%; +37 K) with graphite, against 86 K. Temperatures outside 50 to 650 °C count as those ends, and without graphite 9 of the 15 precursors didn't decompose below 650 °C. Most of the processes that grew the metal burn the ligands of Ru, Rh or Ir, and none confirms the model's growth from a chloride, or of a silicide or an aluminide. The model also missed our pass mark on published processes for Co, Cu, Ni, Pt, W and four nitrides, with no silicide or aluminide among them. They were listed beforehand, but the model was then changed after runs on closely related cycles, and a few weren't calculated. In rev-vdW-DF2 it grew the metal in 13 of 15 that did (7 if every adsorbate crowds every other, and 4 in RPBE), though two of those were only a Cu precursor's own decomposition. The count stayed at 13 until more of nitrogen's steps were added, which made it 14, but that came after these results had been seen, so the gain is no test. It grew the metal in just 2 of 12 more that had been set aside as poorer tests. It grew a conducting nitride in 2 of 10 that did, and only from 450 °C. Of 28 that gave an oxide, another nitride or nothing, it wrongly grew the conductor in 11 (4 with that crowding), and nothing in 14. With O₂ or O₃ as the only co-reactant, all 12 processes of Co, Cu, Ni and W really gave oxides, but it gave the metal in 7. It was off by a mean 122 K (23% of the absolute temperature; +89 K with its sign) in 11 lowest reported temperatures of growth, most of all on the nitrides, against 79 K for guessing their median. In 11 temperatures of decomposition, many only bounds and none on Cu or Ni, it was off by 264 K (51%; +264 K), or 135 K (26%; +84 K) with graphite, against 66 K. Those figures count as 650 °C the 2 that didn't grow below that, and the 7 that didn't decompose (1 with graphite)."], "members": [{"member": "Pt(111)", "note": "With shared crowding, 0 K. At 325 °C rev-vdW-DF2 favours solid PtSi after Si2H6, by 1.28 eV an atom. The model keeps such atoms on top, for another dose to remove, so a real film may be less pure, or that solid. PtF4 or PtF5 leaves as fast as its vapour pressure in the model allows at 50 to 100 °C in rev-vdW-DF2; 175 and 225 to 250 °C in r²SCAN+rVV10; 125 to 175 °C in optB88-vdW. That rate is an upper bound, and the pressure can be several powers of ten off, so any etching, onset or end of growth there is unsure. Up to 400 °C the film is etched as PtF4 in only some functionals (150 and 200 to 400 °C in RPBE), so that may be their error. At 150 °C that gas's vapour pressure is about 1e-1 Pa in rev-vdW-DF2, 1e-7 Pa in r²SCAN+rVV10, 1e-4 Pa in optB88-vdW and 1e12 Pa in RPBE. Near or below the simulated amounts of SiF* and Si*, DFT's layers rebuild the face or react, so their saturation is unsure, and a real face may go on reacting.", "rev-vdW-DF2": 200.0, "r²SCAN+rVV10": 200.0, "optB88-vdW": 275.0, "RPBE": 0.0}, {"member": "PtSi(011)", "note": "With shared crowding, 0 K. At 100 °C in rev-vdW-DF2; 350 °C in RPBE the deposit's ratio of Si to Pt is over an eighth off 1, so some or all of it is another silicide or the metal, though it counts as PtSi. PtF4 or PtF5 leaves as fast as its vapour pressure in the model allows at 50 to 100 °C in rev-vdW-DF2; 175 to 225 °C in r²SCAN+rVV10; 125 to 175 °C in optB88-vdW. That rate is an upper bound, and the pressure can be several powers of ten off, so any etching, onset or end of growth there is unsure. In rev-vdW-DF2 at 100 to 400 °C a dose converts or removes nearly all of the main solid in the one layer within reach, so with a deeper reach it might go on. Near or below the simulated amounts of Pt*, F* and Si*, DFT's layers rebuild the face or react, so their saturation is unsure, and a real face may go on reacting.", "rev-vdW-DF2": 325.0, "r²SCAN+rVV10": 250.0, "optB88-vdW": 275.0, "RPBE": 75.0}], "agreement": {"margin": 25.0, "all methods but RPBE": {"on_each_member's_sign": {"agree": 2, "disagree": 0}, "on_each_pair's_order": {"agree": 0, "disagree": 0, "too_close_to_tell": 1}}, "all methods": {"on_each_member's_sign": {"agree": 1, "disagree": 0, "too_close_to_tell": 1}, "on_each_pair's_order": {"agree": 0, "disagree": 0, "too_close_to_tell": 1}}, "r²SCAN+rVV10 against rev-vdW-DF2": {"on_each_member's_sign": {"agree": 2, "disagree": 0}, "on_each_pair's_order": {"agree": 1, "disagree": 0}, "mean_difference": -37.5, "mean_absolute_difference_as_percent_of_the_mean_size": 14.3, "mean_absolute_difference_in_changes_between_members_as_percent_of_their_mean_size": 60.0}, "optB88-vdW against rev-vdW-DF2": {"on_each_member's_sign": {"agree": 2, "disagree": 0}, "on_each_pair's_order": {"agree": 0, "disagree": 0, "too_close_to_tell": 1}, "mean_difference": 12.5, "mean_absolute_difference_as_percent_of_the_mean_size": 23.8, "mean_absolute_difference_in_changes_between_members_as_percent_of_their_mean_size": 100.0}, "RPBE against rev-vdW-DF2": {"on_each_member's_sign": {"agree": 1, "disagree": 0, "too_close_to_tell": 1}, "on_each_pair's_order": {"agree": 1, "disagree": 0}, "mean_difference": -225.0, "mean_absolute_difference_as_percent_of_the_mean_size": 85.7, "mean_absolute_difference_in_changes_between_members_as_percent_of_their_mean_size": 40.0}}}]}